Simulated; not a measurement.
{"material": "Fm-3m YSe(100) on P6₃/mmc LiO(10-12)", "family": "metals on semiconductors and insulators", "design": {"substrate": "LiO", "film": "YSe", "fit": 1}, "method": "One abrupt interface between two stoichiometric slabs in vacuum, at 0 K, with the film strained to the substrate. Indices are on the axes of each space group's standard setting. Each crystal was relaxed beforehand in r²SCAN+rVV10 in VASP. The learned potential PET-MAD ranked its faces and endings, and with D3 chose the arrangement, and but for magnetic metals and some other magnets set the film's thinning and inner displacements and each slab's far face, which DFT holds as they are. r²SCAN+rVV10 in our DFT code (PAW, 480 eV, dipole correction) relaxed up to 6 Å on each side of the interface, and the same atoms of each slab alone, for up to three pairs of endings. The values are those of the pair with the highest work of separation less the cost of its two cuts, which is the potential's less what the bare slabs gain in DFT. Band edges are those of the unstrained bulk crystals in HSE06, plus any spin–orbit shift from r²SCAN in VASP, lined up by the atoms' potentials in each slab's middle, and followed to the interface along any field there.", "check_against_measurements": {"summary": "The barriers were compared with published measurements on 249 pairs, whatever face was measured and with a pair's two barriers related by its measured gap, and were 0.45 eV off for electrons and 0.53 for holes (root mean square), with the largest misses on wide gaps. Their differences between two substrates under one metal beat predicting none, though for electrons only narrowly without the gaps of over 5 eV, but those between two metals on one substrate didn't: they were 0.44 eV off against 0.38, though 70% of those measured at 0.2 eV or more had the right sign. The works were compared with those of 62 pairs, mostly from liquid drops on ceramics or glass and then raised by 28% (the median by which the solid metals' calculated surface energies exceed their liquids' measured surface tensions), and were 0.76 J/m² too high on average, most of all on nitrides, SiC and diamond, and their differences were worse than predicting none (1.04 against 0.54 J/m²). The dipole is unchecked. Where two metals' barriers were calculated to differ by 0.65 eV or more, the measured difference was typically a third of that, so a ranking of metals is the calculation's, and may not hold in real contacts. The 25 electron barriers that were calculated at 0.6 eV or less, with 1.5 eV or more for holes, were 0.5 eV too low on average. About a fifth of the library was added after this comparison: most of its magnets, ordered alloys and semimetals, every crystal of over 24 atoms, and those with Pr, Nd or a noble gas. Eleven electron barriers with those metals, seven of them Cr's, were then 0.77 eV off, or 0.43 without Cr on BN, which was 2.2 eV too low. Three more were stopped unfinished.", "properties": {"electron barrier": {"bar": "missed, with an error in a change of substrate of 0.63 eV, against a bar of 0.40 and 1.31 for predicting no change", "least_change_taken_as_resolved": "0.65 eV"}, "hole barrier": {"bar": "missed, with an error in a change of substrate of 0.80 eV, against a bar of 0.40 and 1.71 for predicting no change", "least_change_taken_as_resolved": "0.8 eV"}}, "failed": {"a barrier's change between two metals on one substrate": "an error of 0.44 eV, against a bar of 0.40 and 0.38 for predicting no change", "work of separation": "an error in a change of 1.04 J/m², against a bar of 0.45 and 0.54 for predicting no change"}}, "known_limit": "Against measurements of liquid metals on crystals with a gap, this method's works of separation did worse than predicting no change. They are those of ideal, clean faces, and can be many times the measured ones, above all on diamond, SiC and nitrides.", "warnings": ["Nothing tests how far the two crystals would react in time, or whether this interface could be grown. Other faces, endings or oxygen contents can give very different values."], "caution": "Some of these results are doubtful; see the notes after them.", "substrate": {"formula": "LiO", "space_group": "P6_3/mmc", "lattice_lengths_A": [3.1, 3.1, 7.562], "face": "(10-12)", "cells_in_the_ending": 1, "outer_planes_before_relaxing": "O, LiO at 0.6 Å, Li₂O at 0.8 Å, Li at 1.2 Å", "on_the_relaxed_bare_face": "each element's outermost atom lies at a depth of 0.0 Å for O and 0.3 Å for Li", "hse06_gap_eV": 4.36, "r2scan_rvv10_gap_without_spin_orbit_coupling_eV": 2.72, "spin_orbit_coupling_included": false, "bare_ionisation_energy_eV": 6.02, "bare_electron_affinity_eV": 1.65}, "film": {"formula": "YSe", "space_group": "Fm-3m", "lattice_lengths_A": [5.742, 5.742, 5.742], "face": "(100)", "cells_in_the_ending": 1, "outer_planes_before_relaxing": "YSe, YSe at 2.9 Å", "on_the_relaxed_bare_face": "each element's outermost atom lies at a depth of 0.0 Å for Se and 0.4 Å for Y", "note": "The lattice lengths are the unstrained crystal's, and the bare levels the strained film's.", "bare_work_function_eV": 2.62}, "fit": "5 cells of YSe(100) on 3 of LiO(10-12), with [031] along [10-1-1], in 86.3 Å² and 242 atoms; the film is strained by +2.5% and +2.2% in the plane and −0.4% along its normal", "values": {"electron_barrier_eV": 0.72, "hole_barrier_eV": 3.64, "work_of_separation_J_per_m2": 4.91, "shortest_distance_across_A": 2.04, "interface_dipole_eV": 0.24}, "standard_errors": {"electron_barrier_eV": 0.2, "hole_barrier_eV": 0.2, "interface_dipole_eV": 0.2}, "definitions": {"electron_barrier_eV": "The substrate's conduction edge less the Fermi level.", "hole_barrier_eV": "The Fermi level less the substrate's valence edge.", "work_of_separation_J_per_m2": "The energy to part the interface into two relaxed slabs, with the film still strained.", "shortest_distance_across_A": "The shortest distance between an atom of the substrate and one of the film.", "interface_dipole_eV": "How far joining raises the film's levels against the substrate's, from where a common vacuum level puts them.", "standard_errors": "Rough allowances for tied endings, a field in a slab, charge in r²SCAN's bands or a semimetal's gap on the k-mesh. They aren't statistical, and leave out the method's own error."}, "search": ["the learned potential PET-MAD, with D3's dispersion, relaxed 32 placings of 2 pairs of endings, and has a work of separation of 4.98 J/m² for this one", "LiO ends, before relaxing and in one cell of its face, in O, LiO at 0.6 Å, Li₂O at 0.8 Å, Li at 1.2 Å", "YSe ends, before relaxing and in one cell of its face, in YSe, YSe at 2.9 Å"], "other_endings": [], "bonding": "shortest distance across 2.04 Å (Y–O, the film's atom first); contacts within 1.17 times their covalent radii and 0.7 Å of both atoms' shortest: Y–O 17.4 per nm² at 2.04–2.53 Å, Se–Li 1.2 per nm² at 2.50 Å, Y–Li 1.2 per nm² at 2.75 Å", "structure": {"cell_A": [[0.0, 9.275, 0.0], [-9.301, 0.0, 0.0], [0.0, 0.0, 44.8]], "symbols": "O Li O Li Li O Li O O Li O Li Li O Li O O Li O Li Li O Li O O Li O Li Li O Li O O Li O Li Li O Li O O Li O Li Li O Li O O Li O Li Li O Li O O Li O Li Li O Li O O Li O Li Li O Li O O Li O Li Li O Li O O Li O Li Li O Li O O Li O Li Li O Li O O Li O Li Li O Li O O Li O Li Li O Li O O Li O Li Li O Li O O Li O Li Li O Li O O Li O Li Li O Li O O Li O Li Li O Li O O Li O Li Li O Li O O Li O Li Li O Li O O Li O Li Li O Li O O Li O Li Li O Li O O Li O Li Li O Li O O Li O Li Li O Li O Y Se Y Se Y Se Y Se Y Se Y Se Y Se Y Se Y Se Y Se Y Se Y Se Y Se Y Se Y Se Y Se Y Se Y Se Y Se Y Se Y Se Y Se Y Se Y Se Y Se", "substrate_atoms": 192, "positions_from_the_learned_potential_A": [[-3.1, 1.16, 6.78], [-4.64, 5.27, 7.0], [-6.19, 6.24, 7.27], [-4.66, 7.88, 7.42], [-3.1, 2.79, 7.7], [-3.1, 9.12, 7.54], [-4.65, 0.95, 7.66], [-6.19, 4.9, 8.04], [-4.65, 2.67, 8.86], [-3.1, 6.64, 9.17], [-4.65, 7.76, 9.51], [-3.11, 9.22, 9.54], [-4.65, 4.55, 9.64], [-4.65, 1.39, 9.68], [-6.2, 2.48, 10.03], [-4.65, 6.49, 10.36], [-3.1, 4.19, 10.98], [-4.65, 8.2, 11.4], [-6.2, 0.07, 11.69], [-4.65, 1.5, 11.77], [-3.1, 6.14, 11.77], [-3.1, 2.93, 11.85], [-4.65, 4.08, 12.13], [-6.2, 8.09, 12.58], [-4.65, 5.74, 13.15], [-3.1, 0.48, 13.59], [-4.65, 1.62, 13.88], [-3.1, 3.06, 13.96], [-4.65, 7.69, 13.96], [-4.65, 4.49, 14.04], [-6.2, 5.63, 14.32], [-4.65, 0.37, 14.77], [-3.1, 7.3, 15.33], [-4.65, 2.03, 15.78], [-6.2, 3.18, 16.06], [-4.65, 4.61, 16.14], [-3.1, 9.25, 16.14], [-3.1, 6.04, 16.23], [-4.65, 7.19, 16.51], [-6.2, 1.92, 16.96], [-4.65, 8.85, 17.52], [-3.1, 3.59, 17.97], [-4.65, 4.73, 18.25], [-3.1, 6.17, 18.33], [-4.65, 1.53, 18.33], [-4.65, 7.6, 18.42], [-6.2, 8.74, 18.7], [-4.62, 3.47, 19.11], [-2.99, 0.99, 19.77], [-4.64, 5.12, 20.19], [-6.21, 6.19, 20.62], [-4.68, 7.64, 20.49], [-3.03, 3.01, 20.53], [-3.02, 9.06, 20.75], [-4.56, 0.92, 20.91], [-6.26, 4.86, 21.4], [-4.32, 2.5, 21.78], [-3.19, 6.39, 22.67], [-4.77, 6.3, 23.84], [-6.62, 0.04, 22.52], [-4.71, 4.16, 22.44], [-5.05, 9.23, 23.43], [-5.13, 1.83, 23.23], [-5.09, 3.49, 24.25], [-9.3, 1.16, 6.78], [-1.54, 5.27, 7.0], [-3.09, 6.24, 7.27], [-1.56, 7.88, 7.42], [-9.3, 2.79, 7.7], [-0.0, 9.12, 7.54], [-1.55, 0.95, 7.66], [-3.09, 4.9, 8.04], [-1.55, 2.67, 8.86], [-9.3, 6.64, 9.17], [-1.55, 7.76, 9.51], [-0.0, 9.22, 9.54], [-1.55, 4.55, 9.64], [-1.55, 1.39, 9.68], [-3.1, 2.48, 10.03], [-1.55, 6.49, 10.36], [-9.3, 4.19, 10.98], [-1.55, 8.2, 11.4], [-3.1, 0.07, 11.69], [-1.55, 1.5, 11.77], [-0.0, 6.14, 11.77], [-0.0, 2.93, 11.85], [-1.55, 4.08, 12.13], [-3.1, 8.09, 12.58], [-1.55, 5.74, 13.15], [-0.0, 0.48, 13.59], [-1.55, 1.62, 13.88], [-0.0, 3.06, 13.96], [-1.55, 7.69, 13.96], [-1.55, 4.49, 14.04], [-3.1, 5.63, 14.32], [-1.55, 0.37, 14.77], [-0.0, 7.3, 15.33], [-1.55, 2.03, 15.78], [-3.1, 3.18, 16.06], [-1.55, 4.61, 16.14], [-0.0, 9.25, 16.14], [-0.0, 6.04, 16.23], [-1.55, 7.19, 16.51], [-3.1, 1.92, 16.96], [-1.55, 8.85, 17.52], [-0.0, 3.59, 17.97], [-1.55, 4.73, 18.25], [-0.0, 6.17, 18.33], [-1.55, 1.53, 18.33], [-1.55, 7.6, 18.42], [-3.1, 8.74, 18.7], [-1.59, 3.47, 19.09], [-9.24, 1.11, 19.7], [-1.62, 5.17, 20.13], [-3.1, 6.39, 20.64], [-1.54, 7.74, 20.4], [-0.26, 3.09, 20.34], [-9.24, 9.14, 20.63], [-1.42, 1.05, 21.0], [-3.11, 5.03, 21.36], [-1.2, 2.73, 21.9], [-9.03, 6.59, 22.3], [-1.37, 6.77, 23.44], [-3.28, 9.14, 22.92], [-1.44, 4.48, 22.36], [-1.97, 0.78, 23.93], [-2.75, 2.23, 22.75], [-1.81, 5.44, 24.03], [-6.2, 1.16, 6.78], [-7.74, 5.27, 7.0], [-9.29, 6.24, 7.27], [-7.76, 7.88, 7.42], [-6.2, 2.79, 7.7], [-6.2, 9.12, 7.54], [-7.75, 0.95, 7.66], [-9.3, 4.9, 8.04], [-7.75, 2.67, 8.86], [-6.2, 6.64, 9.17], [-7.75, 7.76, 9.51], [-6.21, 9.22, 9.54], [-7.75, 4.55, 9.64], [-7.75, 1.39, 9.68], [-9.3, 2.48, 10.03], [-7.75, 6.49, 10.36], [-6.2, 4.19, 10.98], [-7.75, 8.2, 11.4], [-9.3, 0.07, 11.69], [-7.75, 1.5, 11.77], [-6.2, 6.14, 11.77], [-6.2, 2.93, 11.85], [-7.75, 4.08, 12.13], [-9.3, 8.09, 12.58], [-7.75, 5.74, 13.15], [-6.2, 0.48, 13.59], [-7.75, 1.62, 13.88], [-6.2, 3.06, 13.96], [-7.75, 7.69, 13.96], [-7.75, 4.49, 14.04], [-9.3, 5.63, 14.32], [-7.75, 0.37, 14.77], [-6.2, 7.3, 15.33], [-7.75, 2.03, 15.78], [-9.3, 3.18, 16.06], [-7.75, 4.61, 16.14], [-6.2, 9.25, 16.14], [-6.2, 6.04, 16.23], [-7.75, 7.19, 16.51], [-9.3, 1.92, 16.96], [-7.75, 8.85, 17.52], [-6.2, 3.59, 17.97], [-7.75, 4.73, 18.25], [-6.2, 6.17, 18.33], [-7.75, 1.53, 18.33], [-7.75, 7.6, 18.42], [-9.3, 8.74, 18.7], [-7.78, 3.46, 19.13], [-6.21, 1.1, 19.79], [-7.72, 5.11, 20.12], [-9.26, 6.41, 20.45], [-7.71, 7.73, 20.34], [-5.74, 2.96, 20.57], [-6.23, 9.09, 20.63], [-7.79, 1.12, 20.88], [-0.03, 5.07, 21.18], [-7.23, 1.97, 22.68], [-6.55, 5.87, 23.03], [-7.74, 7.41, 23.68], [-8.99, 8.91, 23.87], [-8.08, 3.88, 22.21], [-8.08, 1.34, 23.76], [-0.57, 1.99, 23.4], [-8.15, 4.56, 23.9], [-2.26, 0.66, 37.66], [-8.77, 9.01, 38.02], [-8.77, 9.0, 35.07], [-2.26, 0.66, 34.95], [-2.26, 0.66, 32.17], [-8.77, 9.01, 32.17], [-8.77, 8.99, 29.12], [-2.25, 0.68, 29.27], [-2.25, 0.73, 25.92], [-8.88, 8.88, 26.43], [-7.84, 2.52, 37.66], [-5.05, 1.59, 38.02], [-5.05, 1.58, 35.07], [-7.84, 2.51, 34.95], [-7.84, 2.52, 32.17], [-5.05, 1.59, 32.17], [-5.08, 1.57, 29.19], [-7.86, 2.51, 29.27], [-7.05, 3.02, 24.88], [-5.1, 1.32, 26.54], [-0.4, 6.23, 37.66], [-6.91, 5.3, 38.02], [-6.91, 5.29, 35.07], [-0.4, 6.22, 34.95], [-0.4, 6.23, 32.17], [-6.91, 5.3, 32.17], [-6.92, 5.3, 29.28], [-0.41, 6.21, 29.28], [-9.13, 6.05, 25.0], [-6.65, 5.41, 26.6], [-5.98, 8.08, 37.66], [-3.19, 7.15, 38.02], [-3.19, 7.15, 35.07], [-5.98, 8.08, 34.95], [-5.98, 8.08, 32.17], [-3.19, 7.15, 32.17], [-3.22, 7.15, 29.24], [-6.01, 8.07, 29.32], [-5.78, 7.95, 24.84], [-3.19, 7.37, 26.55], [-4.12, 4.37, 37.66], [-1.33, 3.44, 38.02], [-1.33, 3.44, 35.07], [-4.12, 4.37, 34.95], [-4.12, 4.37, 32.17], [-1.33, 3.44, 32.17], [-1.33, 3.45, 29.13], [-4.11, 4.36, 29.28], [-3.92, 4.94, 25.22], [-1.33, 3.47, 26.37]], "relaxed_positions_A": [[-3.1, 1.16, 6.78], [-4.64, 5.27, 7.0], [-6.19, 6.24, 7.27], [-4.66, 7.88, 7.42], [-3.1, 2.79, 7.7], [-3.1, 9.12, 7.54], [-4.65, 0.95, 7.66], [-6.19, 4.9, 8.04], [-4.65, 2.67, 8.86], [-3.1, 6.64, 9.17], [-4.65, 7.76, 9.51], [-3.11, 9.22, 9.54], [-4.65, 4.55, 9.64], [-4.65, 1.39, 9.68], [-6.2, 2.48, 10.03], [-4.65, 6.49, 10.36], [-3.1, 4.19, 10.98], [-4.65, 8.2, 11.4], [-6.2, 0.07, 11.69], [-4.65, 1.5, 11.77], [-3.1, 6.14, 11.77], [-3.1, 2.93, 11.85], [-4.65, 4.08, 12.13], [-6.2, 8.09, 12.58], [-4.65, 5.74, 13.15], [-3.1, 0.48, 13.59], [-4.65, 1.62, 13.88], [-3.1, 3.06, 13.96], [-4.65, 7.69, 13.96], [-4.65, 4.49, 14.04], [-6.2, 5.63, 14.32], [-4.65, 0.37, 14.77], [-3.1, 7.3, 15.33], [-4.65, 2.03, 15.78], [-6.2, 3.18, 16.06], [-4.65, 4.61, 16.14], [-3.1, 9.25, 16.14], [-3.1, 6.04, 16.23], [-4.65, 7.19, 16.51], [-6.2, 1.92, 16.96], [-4.65, 8.85, 17.52], [-3.1, 3.59, 17.97], [-4.65, 4.73, 18.25], [-3.1, 6.17, 18.33], [-4.65, 1.53, 18.33], [-4.65, 7.6, 18.42], [-6.2, 8.74, 18.7], [-4.62, 3.48, 19.11], [-3.0, 1.01, 19.76], [-4.65, 5.11, 20.21], [-6.2, 6.21, 20.57], [-4.7, 7.64, 20.55], [-3.01, 2.99, 20.58], [-3.02, 9.08, 20.71], [-4.57, 0.89, 21.02], [-6.27, 4.92, 21.41], [-4.33, 2.52, 21.8], [-3.19, 6.34, 22.75], [-4.75, 6.29, 23.88], [-6.7, -0.03, 22.58], [-4.73, 4.19, 22.49], [-5.08, 9.22, 23.39], [-5.18, 1.84, 23.25], [-5.18, 3.55, 24.23], [-9.3, 1.16, 6.78], [-1.54, 5.27, 7.0], [-3.09, 6.24, 7.27], [-1.56, 7.88, 7.42], [-9.3, 2.79, 7.7], [-0.0, 9.12, 7.54], [-1.55, 0.95, 7.66], [-3.09, 4.9, 8.04], [-1.55, 2.67, 8.86], [-9.3, 6.64, 9.17], [-1.55, 7.76, 9.51], [-0.0, 9.22, 9.54], [-1.55, 4.55, 9.64], [-1.55, 1.39, 9.68], [-3.1, 2.48, 10.03], [-1.55, 6.49, 10.36], [-9.3, 4.19, 10.98], [-1.55, 8.2, 11.4], [-3.1, 0.07, 11.69], [-1.55, 1.5, 11.77], [0.0, 6.14, 11.77], [0.0, 2.93, 11.85], [-1.55, 4.08, 12.13], [-3.1, 8.09, 12.58], [-1.55, 5.74, 13.15], [0.0, 0.48, 13.59], [-1.55, 1.62, 13.88], [0.0, 3.06, 13.96], [-1.55, 7.69, 13.96], [-1.55, 4.49, 14.04], [-3.1, 5.63, 14.32], [-1.55, 0.37, 14.77], [0.0, 7.3, 15.33], [-1.55, 2.03, 15.78], [-3.1, 3.18, 16.06], [-1.55, 4.61, 16.14], [0.0, 9.25, 16.14], [0.0, 6.04, 16.23], [-1.55, 7.19, 16.51], [-3.1, 1.92, 16.96], [-1.55, 8.85, 17.52], [0.0, 3.59, 17.97], [-1.55, 4.73, 18.25], [0.0, 6.17, 18.33], [-1.55, 1.53, 18.33], [-1.55, 7.6, 18.42], [-3.1, 8.74, 18.7], [-1.59, 3.47, 19.08], [-9.25, 1.11, 19.71], [-1.62, 5.16, 20.15], [-3.11, 6.39, 20.66], [-1.54, 7.73, 20.46], [-0.27, 3.07, 20.37], [-9.24, 9.14, 20.61], [-1.44, 1.03, 21.02], [-3.12, 5.03, 21.36], [-1.23, 2.71, 21.91], [-8.95, 6.49, 22.37], [-1.36, 6.7, 23.4], [-3.27, 9.06, 23.11], [-1.44, 4.47, 22.42], [-2.0, 0.82, 23.98], [-2.78, 2.22, 22.82], [-1.84, 5.43, 24.05], [-6.2, 1.16, 6.78], [-7.74, 5.27, 7.0], [-9.29, 6.24, 7.27], [-7.76, 7.88, 7.42], [-6.2, 2.79, 7.7], [-6.2, 9.12, 7.54], [-7.75, 0.95, 7.66], [-9.3, 4.9, 8.04], [-7.75, 2.67, 8.86], [-6.2, 6.64, 9.17], [-7.75, 7.76, 9.51], [-6.21, 9.22, 9.54], [-7.75, 4.55, 9.64], [-7.75, 1.39, 9.68], [-9.3, 2.48, 10.03], [-7.75, 6.49, 10.36], [-6.2, 4.19, 10.98], [-7.75, 8.2, 11.4], [-9.3, 0.07, 11.69], [-7.75, 1.5, 11.77], [-6.2, 6.14, 11.77], [-6.2, 2.93, 11.85], [-7.75, 4.08, 12.13], [-9.3, 8.09, 12.58], [-7.75, 5.74, 13.15], [-6.2, 0.48, 13.59], [-7.75, 1.62, 13.88], [-6.2, 3.06, 13.96], [-7.75, 7.69, 13.96], [-7.75, 4.49, 14.04], [-9.3, 5.63, 14.32], [-7.75, 0.37, 14.77], [-6.2, 7.3, 15.33], [-7.75, 2.03, 15.78], [-9.3, 3.18, 16.06], [-7.75, 4.61, 16.14], [-6.2, 9.25, 16.14], [-6.2, 6.04, 16.23], [-7.75, 7.19, 16.51], [-9.3, 1.92, 16.96], [-7.75, 8.85, 17.52], [-6.2, 3.59, 17.97], [-7.75, 4.73, 18.25], [-6.2, 6.17, 18.33], [-7.75, 1.53, 18.33], [-7.75, 7.6, 18.42], [-9.3, 8.74, 18.7], [-7.77, 3.46, 19.12], [-6.22, 1.1, 19.78], [-7.7, 5.1, 20.14], [-9.25, 6.38, 20.47], [-7.69, 7.69, 20.39], [-5.74, 2.94, 20.61], [-6.24, 9.1, 20.62], [-7.79, 1.1, 20.9], [-0.03, 5.03, 21.16], [-7.25, 2.01, 22.63], [-6.56, 5.81, 23.18], [-7.72, 7.43, 23.66], [-8.93, 8.91, 23.91], [-8.1, 3.85, 22.25], [-8.09, 1.36, 23.71], [-0.6, 1.99, 23.44], [-8.2, 4.6, 23.9], [-2.23, 0.68, 37.64], [-8.74, 9.03, 38.0], [-8.74, 9.03, 35.06], [-2.23, 0.68, 34.93], [-2.23, 0.68, 32.15], [-8.75, 9.03, 32.15], [-8.73, 9.01, 29.15], [-2.23, 0.71, 29.25], [-2.2, 0.76, 26.01], [-8.83, 8.9, 26.41], [-7.81, 2.54, 37.64], [-5.02, 1.61, 38.0], [-5.02, 1.6, 35.06], [-7.81, 2.53, 34.93], [-7.82, 2.54, 32.15], [-5.02, 1.61, 32.15], [-5.07, 1.59, 29.17], [-7.83, 2.53, 29.26], [-7.1, 3.04, 24.92], [-5.06, 1.34, 26.48], [-0.37, 6.25, 37.64], [-6.88, 5.32, 38.0], [-6.88, 5.32, 35.06], [-0.37, 6.24, 34.93], [-0.37, 6.25, 32.15], [-6.88, 5.32, 32.15], [-6.89, 5.32, 29.27], [-0.38, 6.24, 29.27], [-9.21, 6.06, 25.07], [-6.67, 5.45, 26.56], [-5.95, 8.1, 37.64], [-3.16, 7.17, 38.0], [-3.16, 7.17, 35.06], [-5.95, 8.1, 34.93], [-5.95, 8.1, 32.15], [-3.16, 7.17, 32.15], [-3.18, 7.17, 29.22], [-5.96, 8.09, 29.31], [-5.77, 7.97, 24.88], [-3.12, 7.38, 26.5], [-4.09, 4.39, 37.64], [-1.3, 3.46, 38.0], [-1.3, 3.46, 35.06], [-4.09, 4.39, 34.93], [-4.09, 4.39, 32.15], [-1.3, 3.46, 32.15], [-1.29, 3.5, 29.13], [-4.09, 4.38, 29.25], [-3.98, 4.92, 25.31], [-1.31, 3.5, 26.34]], "largest_force_eV_per_A": 0.07}, "notes_on_the_results": {"warnings": ["Alone, the slab of LiO carries a field, by which its bare levels were moved 0.56 eV.", "Alone, the slab of LiO has states deep in its gap, as a face that isn't fully reconstructed does. Its bare levels, the dipole and the work may therefore be far from a real surface's, and so may the line-up where the crystals hardly bond.", "The Fermi level has reached r²SCAN's own conduction band, whose carriers hold it back, so the barriers are less sure. The edges are read just behind the relaxed atoms.", "The joined cell has rearranged, moving an atom of O in LiO by 3.2 Å and an atom of Y in YSe by 1.7 Å, and another search could end elsewhere.", "The crystals have begun to react or mix, and the values include that. These atoms have lost at least half of their shortest bonds to their own crystal, and are bonded to the other: 6 O of LiO (from O to Y) and 1 Y of YSe (from Se to O).", "Alone, the slab of LiO has rearranged, moving an atom of O by 2.9 Å. Its bare levels are that slab's, and the work is measured against it."]}, "run_times": ["structure search with the learned potential PET-MAD and D3 (242 atoms): 594 s on 16 vCPUs (Intel Xeon).", "r²SCAN+rVV10 potentials and edges of a bulk crystal in our DFT code (8 atoms): 4 s on 16 vCPUs (AMD EPYC).", "HSE06 band edges of a bulk crystal in our DFT code (8 atoms): 3 s on 16 vCPUs (AMD EPYC).", "r²SCAN+rVV10 relaxation of a slab in our DFT code, 3 runs (50 to 242 atoms): 47 to 372 s each on 16 vCPUs (Intel Xeon).", "r²SCAN+rVV10 single point of a slab in our DFT code, 3 runs (50 to 242 atoms): 55 to 410 s each on 16 vCPUs (Intel Xeon)."]}